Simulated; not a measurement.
{"property": "segregation of a dopant, solute or vacancy to a planar fault", "host": "Ru", "host_structure": "hcp", "fault": "top of the slip by 1/3[1 -1 0 0] on (0 0 0 1)", "guest": "Al on a site of Ru", "series": ["Guests on sites of Ru at the top of the slip by 1/3[1 -1 0 0] on (0 0 0 1) in hcp Ru"], "definition": "A segregation energy is that of the cell with the guest at a site, less that with it at the reference, 9.7 Å from the fault's middle. A negative one means that the fault binds the guest. The crystal has slipped by 0.56 of the vector, where its energy is highest, so a negative one lowers the barrier to slip.", "method": "r²SCAN, with plane waves and PAW, in a fixed periodic cell of 120 sites, in which the faults lie 21 Å apart and the guest 9.4 Å from its images. The learned potential PET-MAD, which knows no charge, relaxed 15 starts, with the guest or its neighbours pushed off each site. r²SCAN relaxed every atom, from each ideal site, keeping each start's symmetry, with each atomic plane's centre held sideways. The plane waves faded out smoothly about a cutoff of 450 eV, with Gaussian smearing of 0.2 eV, and energies are taken to zero width. It was relaxed on 4×4×1 k-points, and its energy is on 7×7×2. The DFT code's search for lower electronic states ran on each final structure, on the coarser mesh, and included magnetic ones. PBEsol and RPBE repeated the main sites as single points on r²SCAN's structures, at 360 and 360 eV. The structures were scaled by 0.996 for PBEsol and 1.011 for RPBE, which brings the pure host to that functional's own volume. There is no spin–orbit coupling, and no vibration or temperature. Neighbours are listed out to 3.22 Å, or to 1.22 times the nearest one's distance if that is more.", "known_errors": "These segregation energies haven't been checked against measurements. Wider or longer cells, or denser k-meshes, moved the energies of ten substitutional solutes in nonmagnetic elemental metals by 0.005 eV (5%) on average, and at most by 0.02. Larger cells weren't tried in compounds. A search with three times the starts and no symmetry changed one of 13 cases drawn at random, none of them an interstitial, by over 0.01 eV. That was Ni in TiN, by 0.06, which can leave its site in several directions. A metal's expansion is an estimate, corrected by the finer mesh's stress and a guessed stiffness, and can differ by 0.05 Å from its relaxed structure's.", "doubts": ["Some of these results are doubtful; see the notes after them."], "segregation_energy_on_the_site_nearest_the_fault's_middle_eV": {"r2SCAN": -0.515, "PBEsol": -0.53, "RPBE": -0.477}, "agreement": "The methods agree on the sign. They span 0.053, or 10% of their mean size.", "sites": [{"height_ang": -1.15, "segregation_energy_eV": {"r2SCAN": -0.515, "PBEsol": -0.53, "RPBE": -0.477}, "r2SCAN": {"without_the_guest": {"neighbours_ang": "3 Ru at 2.618, 2 Ru at 2.673, 6 Ru at 2.704, 1 Ru at 3.219", "bader_charge_e": -0.02}, "neighbours_ang": "2 Ru at 2.628, 2 Ru at 2.677, 1 Ru at 2.688, 2 Ru at 2.723, 2 Ru at 2.738, 2 Ru at 2.767, 1 Ru at 3.204", "move_off_the_site_ang": 0.07, "bader_charge_e": 1.92, "segregation_on_the_coarser_mesh_eV": -0.462}}, {"height_ang": -3.25, "segregation_energy_eV": {"r2SCAN": 0.09, "PBEsol": 0.092, "RPBE": 0.082}, "r2SCAN": {"without_the_guest": {"neighbours_ang": "3 Ru at 2.618, 3 Ru at 2.633, 6 Ru at 2.704", "bader_charge_e": 0.02}, "neighbours_ang": "1 Ru at 2.636, 2 Ru at 2.659, 2 Ru at 2.672, 1 Ru at 2.683, 2 Ru at 2.693, 2 Ru at 2.703, 2 Ru at 2.729", "move_off_the_site_ang": 0.03, "bader_charge_e": 2.08, "segregation_on_the_coarser_mesh_eV": 0.102}}, {"height_ang": -5.37, "segregation_energy_eV": {"r2SCAN": 0.059}, "r2SCAN": {"without_the_guest": {"neighbours_ang": "3 Ru at 2.633, 3 Ru at 2.654, 6 Ru at 2.704", "bader_charge_e": 0.0}, "neighbours_ang": "3 Ru at 2.661, 3 Ru at 2.672, 4 Ru at 2.716, 2 Ru at 2.722", "move_off_the_site_ang": 0.03, "bader_charge_e": 2.05, "segregation_on_the_coarser_mesh_eV": 0.087}}, {"height_ang": -7.52, "segregation_energy_eV": {"r2SCAN": -0.064}, "r2SCAN": {"without_the_guest": {"neighbours_ang": "3 Ru at 2.643, 3 Ru at 2.654, 6 Ru at 2.704", "bader_charge_e": -0.01}, "neighbours_ang": "5 Ru at 2.672, 1 Ru at 2.679, 6 Ru at 2.721", "move_off_the_site_ang": 0.0, "bader_charge_e": 2.03, "segregation_on_the_coarser_mesh_eV": -0.051}}, {"height_ang": 9.65, "role": "the reference", "stands_at_eV": 0.0, "r2SCAN": {"without_the_guest": {"neighbours_ang": "3 Ru at 2.636, 3 Ru at 2.643, 6 Ru at 2.704", "bader_charge_e": 0.0}, "neighbours_ang": "3 Ru at 2.665, 3 Ru at 2.670, 6 Ru at 2.715", "move_off_the_site_ang": 0.01, "bader_charge_e": 2.06}}], "change_in_the_fault's_energy_for_each_percent_of_those_sites_mJ_per_m2": {"about": "It's an estimate for dilute guests spread at random, with no segregation. One part sums the energies on the 6 atomic planes of Ru nearest the fault, and is uncertain by about 9.7, from the reference alone. The other is from the fault's own stress, as each per cent changes the lattice by +0.014%, taken as alike along all axes.", "r2SCAN": -18.4, "its_parts": {"from_the_sites": -18.5, "from_the_lattice": 0.1}}, "relaxation_volume_at_the_reference_from_the_cell's_pressure_r2SCAN_ang3": 0.6, "clean_fault_r2SCAN": {"energy_mJ_per_m2": 1026, "expansion_along_the_normal_ang": 0.11, "volume_for_each_site_ang3": 13.57}, "perfect_crystal_r2SCAN": {"space_group": "P6_3/mmc (194)", "unstrained_cell_to_which_the_indices_refer": {"a_ang": 2.704, "b_ang": 2.704, "c_ang": 4.263, "alpha": 90.0, "beta": 90.0, "gamma": 120.0}, "bulk_modulus_at_fixed_shape_and_sites_GPa": 338}, "structures_r2SCAN": {"about": "The atoms are those nearest the guest, in Å from it, with z along the fault's normal.", "cell_ang": [[8.113, -4.684, 0.0], [0.0, 9.368, 0.0], [0.0, 0.874, 21.427]], "at_a_height_of_-1.15_ang": ["Al 0.000 0.000 0.000", "Ru -1.375 0.073 2.238", "Ru 1.375 0.073 2.238", "Ru -1.344 -0.801 -2.172", "Ru 1.344 -0.801 -2.172", "Ru 0.000 1.548 -2.197", "Ru 1.380 2.347 -0.036", "Ru -1.380 2.347 -0.036", "Ru -1.359 -2.377 -0.021", "Ru 1.359 -2.377 -0.021", "Ru 2.766 -0.030 -0.075", "Ru -2.766 -0.030 -0.075", "Ru 0.000 -2.280 2.251", "Ru 0.000 2.397 2.226", "Ru 2.692 1.535 -2.156", "Ru -2.692 1.535 -2.156", "Ru 0.000 -3.136 -2.153", "Ru -2.712 -2.269 2.256", "Ru 2.712 -2.269 2.256", "Ru 2.709 2.414 2.249", "Ru -2.709 2.414 2.249", "Ru 0.000 -0.019 -4.273", "Ru 0.000 0.851 4.332", "Ru 4.056 0.079 2.247", "Ru -4.056 0.079 2.247", "Ru -1.353 3.880 -2.170", "Ru 0.000 4.650 -0.075", "Ru 4.051 2.311 -0.061", "Ru -4.051 2.311 -0.061", "Ru -2.702 -3.141 -2.169"], "at_the_reference": ["Al 0.000 0.000 0.000", "Ru 1.356 0.781 -2.158", "Ru -1.356 0.781 -2.158", "Ru 0.000 -1.567 -2.156", "Ru 1.352 0.779 2.167", "Ru -1.352 0.779 2.167", "Ru 0.000 -1.562 2.167", "Ru 1.348 2.355 0.009", "Ru -1.348 2.355 0.009", "Ru 2.715 -0.011 0.010", "Ru -2.715 -0.011 0.010", "Ru -1.366 -2.348 0.011", "Ru 1.366 -2.348 0.011", "Ru -2.703 -1.561 -2.118", "Ru 2.703 -1.561 -2.118", "Ru 0.000 3.122 -2.120", "Ru -2.702 -1.561 2.131", "Ru 2.702 -1.561 2.131", "Ru 0.000 3.120 2.130", "Ru 0.000 -0.002 4.251", "Ru 0.000 -0.003 -4.251", "Ru -2.705 3.121 -2.122", "Ru 4.055 0.780 -2.124", "Ru -4.055 0.780 -2.124", "Ru -1.352 -3.905 -2.124", "Ru 1.352 -3.905 -2.124", "Ru 2.705 3.122 2.135", "Ru -2.705 3.122 2.135", "Ru 1.352 -3.906 2.137", "Ru 4.055 2.339 0.012"]}, "notes_on_the_results": {"doubts": ["The two farthest sites differ by 0.064 eV, or 12% of the largest energy near the fault, so the reference is that uncertain."]}, "run_times": ["r²SCAN relaxation of the perfect crystal, in the DFT code (2 atoms): 19 s on 8 vCPUs (AMD EPYC).", "r²SCAN single points of the perfect crystal, in the DFT code (10 atoms): 38 s on 8 vCPUs (AMD EPYC).", "r²SCAN relaxations and single points along a slip, in the DFT code, 2 runs (10 atoms): 110 to 1,107 s each on 16 vCPUs (AMD EPYC).", "a search of a guest's sites and forms on the learned potential PET-MAD (120 atoms): 43 s on 16 vCPUs (Intel Xeon).", "r²SCAN runs of the wide cell without a guest, in the DFT code, 2 runs (120 atoms): 231 to 1,197 s each on 16 vCPUs (AMD EPYC, Intel Xeon).", "r²SCAN relaxation and single point of a guest at one site, in the DFT code, 5 runs (120 atoms): 2,311 to 2,866 s each on 16 vCPUs (AMD EPYC, Intel Xeon).", "PBEsol search for the perfect crystal's volume, in the DFT code (2 atoms): 7 s on 8 vCPUs (AMD EPYC).", "PBEsol single points on r²SCAN's structures, in the DFT code, 3 runs (120 atoms): 703 to 1,043 s each on 16 vCPUs (AMD EPYC, Intel Xeon).", "RPBE search for the perfect crystal's volume, in the DFT code (2 atoms): 9 s on 8 vCPUs (AMD EPYC).", "RPBE single points on r²SCAN's structures, in the DFT code, 3 runs (120 atoms): 873 to 941 s each on 16 vCPUs (AMD EPYC)."]}